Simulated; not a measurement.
{"series": "Adsorption of ZrCl4 on hydroxylated Al₂O₃, beyond DFT", "what_changes": "its form and face", "about": "These values are gathered from the members' own records, and the series may have further members that aren't given here. A pair of members is compared in the methods that have both. The methods disagree on it if two put it in opposite orders, each by more than any stated margin, and it's otherwise too close to tell if one is within that margin. Signs are counted likewise. A percentage is null where the mean size is within the margin. Agreement between methods doesn't show that they're right.", "quantities": [{"quantity": "adsorption energy, in eV", "methods_and_checks": ["Plane-wave PAW DFT, with one adsorbate in a periodic slab's cell. A learned potential proposed the poses, r²SCAN+rVV10 relaxed the best, and the other functionals took its lowest structure, which they relaxed again on metals and left as it was elsewhere, so another form may be lower in them. Each value is for the lowest structure found in which the adsorbate stays whole, counted from the clean slab and the free adsorbate, and is negative for binding. A member that reacted in every start, or in effect in its lowest structure, is missing. Reactions weren't searched for and no barrier was calculated, so a member with no remark on a lower product may be only metastable too. Members can also differ in their cell, as each one's coverage shows, and unlike surfaces in their slab's thickness and in how fully they're ended. The methods beyond DFT are single points on r²SCAN+rVV10's structures. The RPA takes the whole slab and PBEsol's orbitals, and rSE adds renormalised single excitations. A CCSD(T)-corrected value is RPA+rSE's on the slab, or failing that r²SCAN+rVV10's, plus CCSD(T)'s difference from it on a capped cluster."], "members": [{"member": "hydroxylated α-Al₂O₃(0001), with 15.3 bridging OH per nm²", "note": "0.7 per nm²; Zr bonded to the surface's O at 2.23 Å, hydrogen-bonded; in r²SCAN+rVV10 its class is unchecked against measurements; in RPA+rSE its class is unchecked against measurements", "RPA+rSE": -2.67, "RPA": -2.29, "r²SCAN+rVV10": -2.69, "rev-vdW-DF2": -2.42, "RPBE-D3": -2.28, "HSE06-D3": -2.96, "ωB97M-V": -2.88}, {"member": "amorphous Al₂O₃ with 7.2 OH per nm²", "note": "0.9 per nm²; Zr bonded to the surface's O at 2.23 Å, hydrogen-bonded, with 1 O–H bond of the slab opened; counted from a metastable form of the clean slab; in r²SCAN+rVV10 its class is unchecked against measurements; in RPA+rSE its class is unchecked against measurements", "RPA+rSE": -2.7, "RPA": -2.27, "r²SCAN+rVV10": -2.61, "rev-vdW-DF2": -2.18, "RPBE-D3": -1.92, "HSE06-D3": -2.76, "ωB97M-V": -2.81}], "agreement": {"margin": 0.05, "all methods": {"on_each_member's_sign": {"agree": 2, "disagree": 0}, "on_each_pair's_order": {"agree": 0, "disagree": 0, "too_close_to_tell": 1}}, "RPA against RPA+rSE": {"on_each_member's_sign": {"agree": 2, "disagree": 0}, "on_each_pair's_order": {"agree": 0, "disagree": 0, "too_close_to_tell": 1}, "mean_difference": 0.405, "mean_absolute_difference_as_percent_of_the_mean_size": 15.1, "mean_absolute_difference_in_changes_between_members_as_percent_of_their_mean_size": null}, "r²SCAN+rVV10 against RPA+rSE": {"on_each_member's_sign": {"agree": 2, "disagree": 0}, "on_each_pair's_order": {"agree": 0, "disagree": 0, "too_close_to_tell": 1}, "mean_difference": 0.035, "mean_absolute_difference_as_percent_of_the_mean_size": 2.0, "mean_absolute_difference_in_changes_between_members_as_percent_of_their_mean_size": null}, "rev-vdW-DF2 against RPA+rSE": {"on_each_member's_sign": {"agree": 2, "disagree": 0}, "on_each_pair's_order": {"agree": 0, "disagree": 0, "too_close_to_tell": 1}, "mean_difference": 0.385, "mean_absolute_difference_as_percent_of_the_mean_size": 14.3, "mean_absolute_difference_in_changes_between_members_as_percent_of_their_mean_size": null}, "RPBE-D3 against RPA+rSE": {"on_each_member's_sign": {"agree": 2, "disagree": 0}, "on_each_pair's_order": {"agree": 0, "disagree": 0, "too_close_to_tell": 1}, "mean_difference": 0.585, "mean_absolute_difference_as_percent_of_the_mean_size": 21.8, "mean_absolute_difference_in_changes_between_members_as_percent_of_their_mean_size": null}, "HSE06-D3 against RPA+rSE": {"on_each_member's_sign": {"agree": 2, "disagree": 0}, "on_each_pair's_order": {"agree": 0, "disagree": 0, "too_close_to_tell": 1}, "mean_difference": -0.175, "mean_absolute_difference_as_percent_of_the_mean_size": 6.5, "mean_absolute_difference_in_changes_between_members_as_percent_of_their_mean_size": null}, "ωB97M-V against RPA+rSE": {"on_each_member's_sign": {"agree": 2, "disagree": 0}, "on_each_pair's_order": {"agree": 0, "disagree": 0, "too_close_to_tell": 1}, "mean_difference": -0.16, "mean_absolute_difference_as_percent_of_the_mean_size": 6.0, "mean_absolute_difference_in_changes_between_members_as_percent_of_their_mean_size": null}}}]}